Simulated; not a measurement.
{"material": "P4₂/mnm TaO₂(100) on P2/c ScTaO₄(010)", "family": "metals on semiconductors and insulators", "design": {"substrate": "ScTaO4", "film": "TaO2", "fit": 1}, "method": "One abrupt interface between two stoichiometric slabs in vacuum, at 0 K, with the film strained to the substrate. Indices are on the axes of each space group's standard setting. Each crystal was relaxed beforehand in r²SCAN+rVV10 in VASP. The learned potential PET-MAD ranked its faces and endings, and with D3 chose the arrangement, and but for magnetic metals and some other magnets set the film's thinning and inner displacements and each slab's far face, which DFT holds as they are. r²SCAN+rVV10 in our DFT code (PAW, 480 eV, dipole correction) relaxed up to 6 Å on each side of the interface, and the same atoms of each slab alone, for up to three pairs of endings. The values are those of the pair with the highest work of separation less the cost of its two cuts, which is the potential's less what the bare slabs gain in DFT. Band edges are those of the unstrained bulk crystals in HSE06, plus any spin–orbit shift from r²SCAN in VASP, lined up by the atoms' potentials in each slab's middle, and followed to the interface along any field there.", "check_against_measurements": {"summary": "The barriers were compared with published measurements on 249 pairs, whatever face was measured and with a pair's two barriers related by its measured gap, and were 0.45 eV off for electrons and 0.53 for holes (root mean square), with the largest misses on wide gaps. Their differences between two substrates under one metal beat predicting none, though for electrons only narrowly without the gaps of over 5 eV, but those between two metals on one substrate didn't: they were 0.44 eV off against 0.38, though 70% of those measured at 0.2 eV or more had the right sign. The works were compared with those of 62 pairs, mostly from liquid drops on ceramics or glass and then raised by 28% (the median by which the solid metals' calculated surface energies exceed their liquids' measured surface tensions), and were 0.76 J/m² too high on average, most of all on nitrides, SiC and diamond, and their differences were worse than predicting none (1.04 against 0.54 J/m²). The dipole is unchecked. Where two metals' barriers were calculated to differ by 0.65 eV or more, the measured difference was typically a third of that, so a ranking of metals is the calculation's, and may not hold in real contacts. The 25 electron barriers that were calculated at 0.6 eV or less, with 1.5 eV or more for holes, were 0.5 eV too low on average. About a fifth of the library was added after this comparison: most of its magnets, ordered alloys and semimetals, every crystal of over 24 atoms, and those with Pr, Nd or a noble gas. Eleven electron barriers with those metals, seven of them Cr's, were then 0.77 eV off, or 0.43 without Cr on BN, which was 2.2 eV too low. Three more were stopped unfinished.", "properties": {"electron barrier": {"bar": "missed, with an error in a change of substrate of 0.63 eV, against a bar of 0.40 and 1.31 for predicting no change", "least_change_taken_as_resolved": "0.65 eV"}, "hole barrier": {"bar": "missed, with an error in a change of substrate of 0.80 eV, against a bar of 0.40 and 1.71 for predicting no change", "least_change_taken_as_resolved": "0.8 eV"}}, "failed": {"a barrier's change between two metals on one substrate": "an error of 0.44 eV, against a bar of 0.40 and 0.38 for predicting no change", "work of separation": "an error in a change of 1.04 J/m², against a bar of 0.45 and 0.54 for predicting no change"}}, "known_limit": "Against measurements of liquid metals on crystals with a gap, this method's works of separation did worse than predicting no change. They are those of ideal, clean faces, and can be many times the measured ones, above all on diamond, SiC and nitrides.", "warnings": ["Nothing tests how far the two crystals would react in time, or whether this interface could be grown. Other faces, endings or oxygen contents can give very different values."], "substrate": {"formula": "ScTaO4", "space_group": "P2/c", "lattice_lengths_A": [4.803, 5.675, 5.108], "face": "(010)", "cells_in_the_ending": 1, "outer_planes_before_relaxing": "O₂, Sc at 0.4 Å, Ta at 1.2 Å, O₂ at 1.6 Å", "on_the_relaxed_bare_face": "each element's outermost atom lies at a depth of 0.0 Å for O, 0.6 Å for Sc and 1.1 Å for Ta", "hse06_gap_eV": 5.79, "r2scan_rvv10_gap_without_spin_orbit_coupling_eV": 4.66, "spin_orbit_coupling_included": true, "bare_ionisation_energy_eV": 8.11, "bare_electron_affinity_eV": 2.31}, "film": {"formula": "TaO2", "space_group": "P4_2/mnm", "lattice_lengths_A": [4.948, 4.948, 2.853], "face": "(100)", "cells_in_the_ending": 1, "outer_planes_before_relaxing": "O, Ta at 1.1 Å, O at 2.1 Å, O at 2.5 Å", "on_the_relaxed_bare_face": "each element's outermost atom lies at a depth of 0.0 Å for O and 1.4 Å for Ta", "note": "The lattice lengths are the unstrained crystal's, and the bare levels the strained film's.", "bare_work_function_eV": 4.41}, "fit": "5 cells of TaO₂(100) on 3 of ScTaO₄(010), with [010] along [001], in 73.6 Å² and 219 atoms; the film is strained by +3.8% and +0.4% in the plane and −3.0% along its normal", "values": {"electron_barrier_eV": 0.96, "hole_barrier_eV": 4.83, "work_of_separation_J_per_m2": 1.16, "shortest_distance_across_A": 2.0, "interface_dipole_eV": 1.14}, "standard_errors": {}, "definitions": {"electron_barrier_eV": "The substrate's conduction edge less the Fermi level.", "hole_barrier_eV": "The Fermi level less the substrate's valence edge.", "work_of_separation_J_per_m2": "The energy to part the interface into two relaxed slabs, with the film still strained.", "shortest_distance_across_A": "The shortest distance between an atom of the substrate and one of the film.", "interface_dipole_eV": "How far joining raises the film's levels against the substrate's, from where a common vacuum level puts them."}, "search": ["the learned potential PET-MAD, with D3's dispersion, relaxed 32 placings, and has a work of separation of 1.37 J/m² for this one", "ScTaO₄ ends, before relaxing and in one cell of its face, in O₂, Sc at 0.4 Å, Ta at 1.2 Å, O₂ at 1.6 Å", "TaO₂ ends, before relaxing and in one cell of its face, in O, Ta at 1.1 Å, O at 2.1 Å, O at 2.5 Å"], "other_endings": [], "bonding": "shortest distance across 2.00 Å (O–Sc, the film's atom first); contacts within 1.17 times their covalent radii and 0.7 Å of both atoms' shortest: O–Sc 5.4 per nm² at 2.00–2.22 Å, Ta–O 5.4 per nm² at 2.07–2.26 Å, O–Ta 1.4 per nm² at 2.74 Å", "structure": {"cell_A": [[0.13, 5.107, 0.0], [-14.41, 0.0, 0.0], [0.0, 0.0, 48.0]], "symbols": "O O Sc Ta O O O O Ta Sc O O O O Sc Ta O O O O Ta Sc O O O O Sc Ta O O O O Ta Sc O O O O Sc Ta O O O O Ta Sc O O O O Sc Ta O O O O Ta Sc O O O O Sc Ta O O O O Ta Sc O O O O Sc Ta O O O O Ta Sc O O O O Sc Ta O O O O Ta Sc O O O O Sc Ta O O O O Ta Sc O O O O Sc Ta O O O O Ta Sc O O O O Sc Ta O O O O Ta Sc O O O O Sc Ta O O O O Ta Sc O O O Ta O O Ta O O Ta O O Ta O O Ta O O Ta O O Ta O O Ta O O Ta O O Ta O O Ta O O Ta O O Ta O O Ta O O Ta O O Ta O O Ta O O Ta O O Ta O O Ta O O Ta O O Ta O O Ta O O Ta O O Ta O", "substrate_atoms": 144, "positions_from_the_learned_potential_A": [[-8.31, 2.29, 6.92], [-6.05, 0.28, 6.92], [-4.71, 3.84, 7.53], [-7.18, 1.28, 8.01], [-8.17, 4.84, 8.55], [-6.06, 2.83, 8.54], [-6.14, 0.29, 9.7], [-8.22, 2.27, 9.69], [-7.11, 3.83, 10.15], [-4.77, 1.28, 10.91], [-5.86, 3.02, 11.31], [-8.35, 4.64, 11.31], [-8.42, 2.07, 12.59], [-5.93, 0.48, 12.59], [-4.71, 3.83, 12.94], [-7.17, 1.28, 13.77], [-8.13, 4.78, 14.18], [-6.08, 2.88, 14.18], [-6.15, 0.33, 15.37], [-8.2, 2.23, 15.37], [-7.11, 3.83, 15.78], [-4.77, 1.28, 16.61], [-5.86, 3.04, 16.96], [-8.35, 4.62, 16.96], [-8.42, 2.07, 18.26], [-5.93, 0.48, 18.26], [-4.71, 3.83, 18.62], [-7.17, 1.28, 19.44], [-8.13, 4.78, 19.85], [-6.08, 2.88, 19.85], [-6.15, 0.33, 21.05], [-8.2, 2.23, 21.05], [-7.11, 3.83, 21.46], [-4.77, 1.28, 22.28], [-5.86, 3.04, 22.64], [-8.35, 4.62, 22.64], [-8.38, 2.11, 23.87], [-5.89, 0.5, 23.95], [-4.76, 3.82, 24.25], [-7.13, 1.39, 25.07], [-8.14, 4.92, 25.51], [-6.08, 2.98, 25.56], [-6.24, 0.48, 26.71], [-8.28, 2.39, 26.55], [-7.28, 3.97, 27.13], [-4.62, 0.39, 27.83], [-5.93, 3.9, 28.56], [-8.58, 4.7, 28.17], [-3.51, 2.29, 6.92], [-1.24, 0.28, 6.92], [0.09, 3.84, 7.53], [-2.38, 1.28, 8.01], [-3.36, 4.84, 8.55], [-1.26, 2.83, 8.54], [-1.33, 0.29, 9.7], [-3.41, 2.27, 9.69], [-2.3, 3.83, 10.15], [-14.38, 1.28, 10.91], [-1.06, 3.02, 11.31], [-3.55, 4.64, 11.31], [-3.62, 2.07, 12.59], [-1.12, 0.48, 12.59], [0.1, 3.83, 12.94], [-2.37, 1.28, 13.77], [-3.33, 4.78, 14.18], [-1.28, 2.88, 14.18], [-1.35, 0.33, 15.37], [-3.39, 2.23, 15.37], [-2.3, 3.83, 15.78], [0.03, 1.28, 16.61], [-1.06, 3.04, 16.96], [-3.55, 4.62, 16.96], [-3.62, 2.07, 18.26], [-1.12, 0.48, 18.26], [0.1, 3.83, 18.62], [-2.37, 1.28, 19.44], [-3.33, 4.78, 19.85], [-1.28, 2.88, 19.85], [-1.35, 0.33, 21.05], [-3.39, 2.23, 21.05], [-2.3, 3.83, 21.46], [0.03, 1.28, 22.28], [-1.06, 3.04, 22.64], [-3.55, 4.62, 22.64], [-3.65, 2.03, 24.03], [-1.21, 0.39, 23.99], [-14.29, 3.82, 24.26], [-2.48, 1.13, 25.16], [-3.49, 4.65, 25.83], [-1.28, 2.68, 25.53], [-1.37, 0.14, 26.74], [-3.32, 1.95, 26.88], [-2.15, 3.55, 27.14], [-14.17, 1.17, 27.45], [-0.73, 2.98, 28.23], [-3.22, 4.0, 28.68], [-13.12, 2.29, 6.92], [-10.85, 0.28, 6.92], [-9.52, 3.84, 7.53], [-11.99, 1.28, 8.01], [-12.97, 4.84, 8.55], [-10.87, 2.83, 8.54], [-10.94, 0.29, 9.7], [-13.02, 2.27, 9.69], [-11.91, 3.83, 10.15], [-9.57, 1.28, 10.91], [-10.67, 3.02, 11.31], [-13.16, 4.64, 11.31], [-13.22, 2.07, 12.59], [-10.73, 0.48, 12.59], [-9.51, 3.83, 12.94], [-11.98, 1.28, 13.77], [-12.93, 4.78, 14.18], [-10.89, 2.88, 14.18], [-10.95, 0.33, 15.37], [-13.0, 2.23, 15.37], [-11.91, 3.83, 15.78], [-9.57, 1.28, 16.61], [-10.66, 3.04, 16.96], [-13.16, 4.62, 16.96], [-13.22, 2.07, 18.26], [-10.73, 0.48, 18.26], [-9.51, 3.83, 18.62], [-11.98, 1.28, 19.44], [-12.93, 4.78, 19.85], [-10.89, 2.88, 19.85], [-10.95, 0.33, 21.05], [-13.0, 2.23, 21.05], [-11.91, 3.83, 21.46], [-9.57, 1.28, 22.28], [-10.66, 3.04, 22.64], [-13.16, 4.62, 22.64], [-13.21, 2.12, 23.83], [-10.7, 0.48, 23.93], [-9.43, 3.85, 24.24], [-11.91, 1.42, 24.99], [-13.05, 5.06, 25.55], [-10.87, 3.01, 25.47], [-11.02, 0.52, 26.69], [-13.04, 2.47, 26.45], [-11.94, 4.0, 27.03], [-9.54, 1.37, 27.84], [-10.92, 3.14, 28.4], [-13.16, 4.67, 28.21], [-4.7, 2.95, 41.08], [-3.25, 2.6, 39.83], [-4.7, 1.38, 39.04], [-3.2, 4.07, 38.62], [-4.76, 0.04, 37.49], [-3.31, 1.17, 36.5], [-4.69, 3.67, 36.2], [-3.25, 2.61, 35.1], [-4.71, 1.51, 34.08], [-3.16, 4.11, 33.63], [-4.85, 0.1, 32.67], [-3.32, 1.21, 31.78], [-4.75, 3.76, 31.18], [-3.3, 2.59, 30.35], [-4.75, 1.67, 29.4], [-7.58, 2.95, 41.08], [-6.13, 2.6, 39.83], [-7.59, 1.38, 39.04], [-6.08, 4.07, 38.62], [-7.64, 0.04, 37.49], [-6.19, 1.17, 36.5], [-7.57, 3.67, 36.2], [-6.13, 2.61, 35.1], [-7.58, 1.52, 34.12], [-6.03, 4.03, 33.75], [-7.47, 0.09, 32.76], [-6.21, 1.29, 31.6], [-7.57, 3.98, 31.18], [-6.32, 2.75, 30.23], [-7.86, 2.13, 29.13], [-10.46, 2.95, 41.08], [-9.01, 2.6, 39.83], [-10.47, 1.38, 39.04], [-8.96, 4.07, 38.62], [-10.52, 0.04, 37.49], [-9.08, 1.17, 36.5], [-10.45, 3.67, 36.2], [-9.02, 2.61, 35.1], [-10.47, 1.5, 34.13], [-8.97, 4.12, 33.67], [-10.69, 0.07, 32.78], [-9.07, 1.16, 32.01], [-10.42, 3.86, 31.28], [-9.01, 2.49, 30.71], [-10.29, 1.21, 29.72], [-13.34, 2.95, 41.08], [-11.9, 2.6, 39.83], [-13.35, 1.38, 39.04], [-11.84, 4.07, 38.62], [-13.4, 0.04, 37.49], [-11.96, 1.17, 36.5], [-13.33, 3.67, 36.2], [-11.9, 2.61, 35.1], [-13.36, 1.49, 34.07], [-11.89, 4.03, 33.72], [-13.42, 0.08, 32.64], [-11.93, 1.28, 31.71], [-13.28, 3.74, 31.1], [-11.64, 2.6, 30.25], [-13.24, 1.82, 29.32], [-1.81, 2.95, 41.08], [-0.37, 2.6, 39.83], [-1.82, 1.38, 39.04], [-0.32, 4.07, 38.62], [-1.88, 0.04, 37.49], [-0.43, 1.17, 36.5], [-1.8, 3.67, 36.2], [-0.37, 2.61, 35.1], [-1.82, 1.5, 34.05], [-0.32, 4.03, 33.68], [-1.75, 0.09, 32.67], [-0.39, 1.26, 31.62], [-1.77, 3.77, 31.09], [-0.31, 2.63, 30.23], [-1.92, 1.56, 29.65]], "relaxed_positions_A": [[-8.31, 2.29, 6.92], [-6.05, 0.28, 6.92], [-4.71, 3.84, 7.53], [-7.18, 1.28, 8.01], [-8.17, 4.84, 8.55], [-6.06, 2.83, 8.54], [-6.14, 0.29, 9.7], [-8.22, 2.27, 9.69], [-7.11, 3.83, 10.15], [-4.77, 1.28, 10.91], [-5.86, 3.02, 11.31], [-8.35, 4.64, 11.31], [-8.42, 2.07, 12.59], [-5.93, 0.48, 12.59], [-4.71, 3.83, 12.94], [-7.17, 1.28, 13.77], [-8.13, 4.78, 14.18], [-6.08, 2.88, 14.18], [-6.15, 0.33, 15.37], [-8.2, 2.23, 15.37], [-7.11, 3.83, 15.78], [-4.77, 1.28, 16.61], [-5.86, 3.04, 16.96], [-8.35, 4.62, 16.96], [-8.42, 2.07, 18.26], [-5.93, 0.48, 18.26], [-4.71, 3.83, 18.62], [-7.17, 1.28, 19.44], [-8.13, 4.78, 19.85], [-6.08, 2.88, 19.85], [-6.15, 0.33, 21.05], [-8.2, 2.23, 21.05], [-7.11, 3.83, 21.46], [-4.77, 1.28, 22.28], [-5.86, 3.04, 22.64], [-8.35, 4.62, 22.64], [-8.38, 2.11, 23.85], [-5.9, 0.5, 23.94], [-4.74, 3.82, 24.29], [-7.13, 1.39, 25.09], [-8.13, 4.9, 25.48], [-6.07, 2.97, 25.56], [-6.24, 0.47, 26.71], [-8.3, 2.39, 26.54], [-7.28, 3.97, 27.14], [-4.61, 0.43, 27.86], [-5.95, 3.9, 28.56], [-8.58, 4.74, 28.13], [-3.51, 2.29, 6.92], [-1.24, 0.28, 6.92], [0.09, 3.84, 7.53], [-2.38, 1.28, 8.01], [-3.36, 4.84, 8.55], [-1.26, 2.83, 8.54], [-1.33, 0.29, 9.7], [-3.41, 2.27, 9.69], [-2.3, 3.83, 10.15], [-14.38, 1.28, 10.91], [-1.06, 3.02, 11.31], [-3.55, 4.64, 11.31], [-3.62, 2.07, 12.59], [-1.12, 0.48, 12.59], [0.1, 3.83, 12.94], [-2.37, 1.28, 13.77], [-3.33, 4.78, 14.18], [-1.28, 2.88, 14.18], [-1.35, 0.33, 15.37], [-3.39, 2.23, 15.37], [-2.3, 3.83, 15.78], [0.03, 1.28, 16.61], [-1.06, 3.04, 16.96], [-3.55, 4.62, 16.96], [-3.62, 2.07, 18.26], [-1.12, 0.48, 18.26], [0.1, 3.83, 18.62], [-2.37, 1.28, 19.44], [-3.33, 4.78, 19.85], [-1.28, 2.88, 19.85], [-1.35, 0.33, 21.05], [-3.39, 2.23, 21.05], [-2.3, 3.83, 21.46], [0.03, 1.28, 22.28], [-1.06, 3.04, 22.64], [-3.55, 4.62, 22.64], [-3.65, 2.03, 24.01], [-1.19, 0.4, 23.95], [-14.3, 3.82, 24.32], [-2.45, 1.13, 25.16], [-3.48, 4.67, 25.79], [-1.27, 2.68, 25.52], [-1.34, 0.13, 26.68], [-3.31, 1.96, 26.86], [-2.18, 3.58, 27.15], [-14.23, 1.23, 27.51], [-0.75, 3.04, 28.24], [-3.24, 4.04, 28.68], [-13.12, 2.29, 6.92], [-10.85, 0.28, 6.92], [-9.52, 3.84, 7.53], [-11.99, 1.28, 8.01], [-12.97, 4.84, 8.55], [-10.87, 2.83, 8.54], [-10.94, 0.29, 9.7], [-13.02, 2.27, 9.69], [-11.91, 3.83, 10.15], [-9.57, 1.28, 10.91], [-10.67, 3.02, 11.31], [-13.16, 4.64, 11.31], [-13.22, 2.07, 12.59], [-10.73, 0.48, 12.59], [-9.51, 3.83, 12.94], [-11.98, 1.28, 13.77], [-12.93, 4.78, 14.18], [-10.89, 2.88, 14.18], [-10.95, 0.33, 15.37], [-13.0, 2.23, 15.37], [-11.91, 3.83, 15.78], [-9.57, 1.28, 16.61], [-10.66, 3.04, 16.96], [-13.16, 4.62, 16.96], [-13.22, 2.07, 18.26], [-10.73, 0.48, 18.26], [-9.51, 3.83, 18.62], [-11.98, 1.28, 19.44], [-12.93, 4.78, 19.85], [-10.89, 2.88, 19.85], [-10.95, 0.33, 21.05], [-13.0, 2.23, 21.05], [-11.91, 3.83, 21.46], [-9.57, 1.28, 22.28], [-10.66, 3.04, 22.64], [-13.16, 4.62, 22.64], [-13.21, 2.12, 23.82], [-10.7, 0.49, 23.9], [-9.43, 3.85, 24.28], [-11.92, 1.4, 25.0], [-13.01, 5.01, 25.49], [-10.86, 2.99, 25.47], [-11.0, 0.51, 26.67], [-13.05, 2.45, 26.46], [-11.94, 4.0, 27.05], [-9.57, 1.41, 27.87], [-10.93, 3.17, 28.41], [-13.17, 4.71, 28.19], [-4.71, 2.96, 41.13], [-3.26, 2.62, 39.87], [-4.72, 1.4, 39.09], [-3.21, 4.09, 38.66], [-4.77, 0.05, 37.54], [-3.32, 1.18, 36.55], [-4.7, 3.68, 36.24], [-3.26, 2.62, 35.15], [-4.72, 1.54, 34.11], [-3.16, 4.11, 33.68], [-4.86, 0.11, 32.71], [-3.32, 1.23, 31.81], [-4.8, 3.75, 31.18], [-3.29, 2.59, 30.41], [-4.75, 1.68, 29.41], [-7.59, 2.96, 41.13], [-6.15, 2.62, 39.87], [-7.6, 1.4, 39.09], [-6.09, 4.09, 38.66], [-7.65, 0.05, 37.54], [-6.21, 1.18, 36.55], [-7.58, 3.68, 36.24], [-6.15, 2.62, 35.15], [-7.59, 1.56, 34.13], [-6.02, 4.05, 33.8], [-7.48, 0.09, 32.8], [-6.22, 1.26, 31.58], [-7.57, 3.9, 31.26], [-6.33, 2.73, 30.23], [-7.9, 2.16, 29.11], [-10.47, 2.96, 41.13], [-9.03, 2.62, 39.87], [-10.48, 1.4, 39.09], [-8.97, 4.09, 38.66], [-10.53, 0.05, 37.54], [-9.09, 1.18, 36.55], [-10.46, 3.68, 36.24], [-9.03, 2.62, 35.15], [-10.48, 1.52, 34.16], [-8.99, 4.13, 33.74], [-10.71, 0.06, 32.84], [-9.09, 1.11, 31.99], [-10.42, 3.83, 31.33], [-9.03, 2.46, 30.72], [-10.35, 1.21, 29.72], [-13.36, 2.96, 41.13], [-11.91, 2.62, 39.87], [-13.36, 1.4, 39.09], [-11.86, 4.09, 38.66], [-13.42, 0.05, 37.54], [-11.97, 1.18, 36.55], [-13.35, 3.68, 36.24], [-11.91, 2.62, 35.15], [-13.38, 1.54, 34.11], [-11.93, 4.05, 33.78], [-13.44, 0.1, 32.69], [-11.94, 1.26, 31.74], [-13.3, 3.73, 31.13], [-11.69, 2.58, 30.3], [-13.24, 1.86, 29.29], [-1.83, 2.96, 41.13], [-0.38, 2.62, 39.87], [-1.84, 1.4, 39.09], [-0.33, 4.09, 38.66], [-1.89, 0.05, 37.54], [-0.44, 1.18, 36.55], [-1.82, 3.68, 36.24], [-0.38, 2.62, 35.15], [-1.82, 1.52, 34.11], [-0.35, 4.05, 33.73], [-1.78, 0.1, 32.73], [-0.41, 1.26, 31.64], [-1.77, 3.76, 31.15], [-0.34, 2.62, 30.26], [-1.95, 1.54, 29.63]], "largest_force_eV_per_A": 0.072}, "run_times": ["structure search with the learned potential PET-MAD and D3 (219 atoms): 618 s on 16 vCPUs (AMD EPYC).", "r²SCAN+rVV10 potentials and edges of a bulk crystal in our DFT code (12 atoms): 5 s on 16 vCPUs (AMD EPYC).", "HSE06 band edges of a bulk crystal in our DFT code (12 atoms): 11 s on 16 vCPUs (AMD EPYC).", "r²SCAN+rVV10 relaxation of a slab in our DFT code, 3 runs (75 to 219 atoms): 90 to 1,144 s each on 16 vCPUs (AMD EPYC).", "r²SCAN+rVV10 single point of a slab in our DFT code, 3 runs (75 to 219 atoms): 40 to 282 s each on 16 vCPUs (AMD EPYC, Intel Xeon)."]}